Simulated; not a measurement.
{"formula": "MgAgZn", "space_group": "Immm", "property": "plasma frequency and Fermi velocity", "method": {"name": "r²SCAN", "program": "The DFT code and BoltzTraP2 26.3.1", "known_error": "In our tests on 28 metals, its plasma frequencies missed the measured ones by 13% in the median and were mostly too high, most of all in the magnets Fe and FeSn, at 1.7 and 2.6 times the measured."}, "notes": ["BoltzTraP2 interpolated the bands from 766 irreducible k-points. The sums over the Fermi surface are at 300 K, without spin–orbit coupling. The plasma frequency is Drude's, unscreened. All electrons are taken to have one mean free path λ, which isn't calculated. Correlations that make electrons heavier are left out."], "values": {"plasma_frequency_eV": 7.31, "rms_fermi_velocity_1e5_m_per_s": 11.5, "resistivity_times_mean_free_path_1e-16_ohm_m2": 11.2, "lowest_plasma_frequency_eV": 7.02, "highest_plasma_frequency_eV": 7.77, "resistivity_times_mean_free_path_along_best_axis_1e-16_ohm_m2": 9.73, "resistivity_times_mean_free_path_along_worst_axis_1e-16_ohm_m2": 12.4}, "structure": {"cell": {"a": 4.504, "b": 5.822, "c": 7.88}, "sites": [["Mg", "4g", 0, 0.2512, 0], ["Ag", "4i", 0, 0, 0.3253], ["Zn", "4j", 0.5, 0, 0.1601]], "relaxed_in": "r²SCAN", "starting_structure": "a guess, made by putting other elements into another crystal's structure, and relaxing or resizing it with learned potentials"}, "ground_state": {"method": "r²SCAN", "program": "dft", "energy_above_hull_meV_per_atom": 52, "magnetic_order": "none"}, "notes_on_the_results": {"notes": ["The plasma frequency is 7.77 eV along a, 7.12 along c and 7.02 along b, with a root mean square of 7.31. On their own k-mesh, these sums have 0.27 states per eV and atom at the Fermi level.", "The resistivity times λ is 9.73 × 10⁻¹⁶ Ω m² along a, 11.7 along c and 12.4 along b, with a harmonic mean of 11.2.", "The remaining notes are on the crystal's structure and ground state.", "The crystal lies 52 meV per atom above another structure of this formula, one built by analogy with a form of MgCuZn, in space group Imma."]}, "run_times": {"this_property": ["r²SCAN single point with band energies (6 atoms, 576 k-points, bands at 115 k-points): 13 s on 4 vCPUs (Intel Xeon).", "r²SCAN single point with band energies, 4 runs (6 atoms, 576 k-points): from 8 s (bands at 320 k-points) to 15 s (bands at 766 k-points) on 16 vCPUs (Intel Xeon), summing to 41 s.", "BoltzTraP2, band interpolation and Boltzmann transport, 3 runs (6 atoms, 4 bands): from 8 s (115 irreducible k-points) to 11 s (766 irreducible k-points) on 4 vCPUs (AMD EPYC), summing to 28 s.", "Together these used 14 vCPU-minutes."]}}